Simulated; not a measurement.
{"material": "Cmcm ZrSi₂(010) on I-42d ZnGeAs₂(100)", "family": "metals on semiconductors and insulators", "design": {"substrate": "ZnGeAs2", "film": "ZrSi2", "fit": 1}, "method": "One abrupt interface between two stoichiometric slabs in vacuum, at 0 K, with the film strained to the substrate. Indices are on the axes of each space group's standard setting. Each crystal was relaxed beforehand in r²SCAN+rVV10 in VASP. The learned potential PET-MAD ranked its faces and endings, and with D3 chose the arrangement, and but for magnetic metals and some other magnets set the film's thinning and inner displacements and each slab's far face, which DFT holds as they are. r²SCAN+rVV10 in our DFT code (PAW, 480 eV, dipole correction) relaxed up to 6 Å on each side of the interface, and the same atoms of each slab alone, for up to three pairs of endings. The values are those of the pair with the highest work of separation less the cost of its two cuts, which is the potential's less what the bare slabs gain in DFT. That pair's bare film is then compared, by its shape, with a table, made once beforehand, of the substrates that this library's calculations relaxed for the same cut of its face. Here the most like of them lies clearly above the lowest in a cell that tiles this one, of those with no more paired anions. So the film is also started from that lowest slab, strained to fit, and relaxed and run in the same way as the search's. It ends 0.12 J/m² lower, so the work of separation, the film's bare levels and the dipole are that film's. Band edges are those of the unstrained bulk crystals in HSE06, plus any spin–orbit shift, lined up by the atoms' potentials in each slab's middle, and followed to the interface along any field there. The spin–orbit shifts of ZnGeAs₂ are from r²SCAN in VASP.", "check_against_measurements": {"summary": "The barriers were compared with published measurements on 249 pairs, whatever face was measured and with a pair's two barriers related by its measured gap, and were 0.45 eV off for electrons and 0.53 for holes (root mean square), with the largest misses on wide gaps. Their differences between two substrates under one metal beat predicting none, though for electrons only narrowly without the gaps of over 5 eV, but those between two metals on one substrate didn't: they were 0.44 eV off against 0.38, though 70% of those measured at 0.2 eV or more had the right sign. The works were compared with those of 62 pairs, mostly from liquid drops on ceramics or glass and then raised by 28% (the median by which the solid metals' calculated surface energies exceed their liquids' measured surface tensions), and were 0.76 J/m² too high on average, most of all on nitrides, SiC and diamond, and their differences were worse than predicting none (1.04 against 0.54 J/m²). The dipole is unchecked. Where two metals' barriers were calculated to differ by 0.65 eV or more, the measured difference was typically a third of that, so a ranking of metals is the calculation's, and may not hold in real contacts. The 25 electron barriers that were calculated at 0.6 eV or less, with 1.5 eV or more for holes, were 0.5 eV too low on average. About a fifth of the library was added after this comparison: most of its magnets, ordered alloys and semimetals, every crystal of over 24 atoms, and those with Pr, Nd or a noble gas. Eleven electron barriers with those metals, seven of them Cr's, were then 0.77 eV off, or 0.43 without Cr on BN, which was 2.2 eV too low. Three more were stopped unfinished.", "properties": {"electron barrier": {"bar": "missed, with an error in a change of substrate of 0.63 eV, against a bar of 0.40 and 1.31 for predicting no change", "least_change_taken_as_resolved": "0.65 eV"}, "hole barrier": {"bar": "missed, with an error in a change of substrate of 0.80 eV, against a bar of 0.40 and 1.71 for predicting no change", "least_change_taken_as_resolved": "0.8 eV"}}, "failed": {"a barrier's change between two metals on one substrate": "an error of 0.44 eV, against a bar of 0.40 and 0.38 for predicting no change", "work of separation": "an error in a change of 1.04 J/m², against a bar of 0.45 and 0.54 for predicting no change"}}, "known_limit": "Against measurements of liquid metals on crystals with a gap, this method's works of separation did worse than predicting no change. They are those of ideal, clean faces, and can be many times the measured ones, above all on diamond, SiC and nitrides. Our DFT code often warns that a k-mesh, which is shifted off Γ, lacks the crystal's symmetry. For 107 bulk crystals with that warning, the HSE06 gaps were within 0.1 eV of VASP's. Its effect on the slabs is untested.", "warnings": ["Nothing tests how far the two crystals would react in time, or whether this interface could be grown. Other faces, endings or oxygen contents can give very different values."], "caution": "Some of these results are doubtful; see the notes after them.", "substrate": {"formula": "ZnGeAs2", "space_group": "I-42d", "lattice_lengths_A": [5.655, 5.655, 11.166], "face": "(100)", "cells_in_the_ending": 1, "outer_planes_before_relaxing": "ZnGe, As₄ at 1.4 Å, Zn₂Ge₂ at 2.8 Å (the cut goes through a plane of Zn₂Ge₂, and leaves it partly filled, with ZnGe)", "on_the_relaxed_bare_face": "each element's outermost atom lies at a depth of 0.0 Å for Ge, 1.3 Å for Zn and 1.5 Å for As", "hse06_gap_eV": 1.02, "r2scan_rvv10_gap_without_spin_orbit_coupling_eV": 0.65, "spin_orbit_coupling_included": true, "bare_ionisation_energy_eV": 4.57, "bare_electron_affinity_eV": 3.55}, "film": {"formula": "ZrSi2", "space_group": "Cmcm", "lattice_lengths_A": [3.682, 14.811, 3.664], "face": "(010)", "cells_in_the_ending": 1, "outer_planes_before_relaxing": "Zr, Si at 0.8 Å, Si at 2.3 Å", "on_the_relaxed_bare_face": "each element's outermost atom lies at a depth of 0.0 Å for Si and 0.6 Å for Zr", "note": "The lattice lengths are the unstrained crystal's, and the bare levels the strained film's.", "bare_work_function_eV": 3.82}, "fit": "9 cells of ZrSi₂(010) on 2 of ZnGeAs₂(100), with [001] along [001], in 126.3 Å² and 236 atoms; the film is strained by +2.4% and +1.6% in the plane and −1.3% along its normal", "values": {"electron_barrier_eV": 0.71, "hole_barrier_eV": 0.31, "work_of_separation_J_per_m2": 2.03, "shortest_distance_across_A": 2.33, "interface_dipole_eV": -0.44}, "standard_errors": {}, "definitions": {"electron_barrier_eV": "The substrate's conduction edge less the Fermi level.", "hole_barrier_eV": "The Fermi level less the substrate's valence edge.", "work_of_separation_J_per_m2": "The energy to part the interface into two relaxed slabs, with the film still strained.", "shortest_distance_across_A": "The shortest distance between an atom of the substrate and one of the film.", "interface_dipole_eV": "How far joining raises the film's levels against the substrate's, from where a common vacuum level puts them."}, "search": ["the learned potential PET-MAD, with D3's dispersion, relaxed 48 placings of 6 pairs of endings, and has a work of separation of 2.08 J/m² for this one, against its own bare slabs", "ZnGeAs₂ ends, before relaxing and in one cell of its face, in ZnGe, As₄ at 1.4 Å, Zn₂Ge₂ at 2.8 Å (the cut goes through a plane of Zn₂Ge₂, and leaves it partly filled, with ZnGe)", "ZrSi₂ ends, before relaxing and in one cell of its face, in Zr, Si at 0.8 Å, Si at 2.3 Å"], "other_endings": null, "bonding": "shortest distance across 2.33 Å (Si–As, the film's atom first); contacts within 1.17 times their covalent radii and 0.7 Å of both atoms' shortest: Si–As 0.8 per nm² at 2.33 Å, Si–Ge 0.8 per nm² at 2.56 Å, Zr–Ge 3.2 per nm² at 2.60–2.94 Å, Zr–As 12.7 per nm² at 2.66–3.39 Å, Zr–Zn 2.4 per nm² at 2.84–3.08 Å", "structure": {"cell_A": [[0.0, 11.166, 0.0], [-11.31, 0.0, 0.0], [0.0, 0.0, 50.4]], "symbols": "Zn Ge As As As As Zn Zn Ge Ge As As As As Zn Zn Ge Ge As As As As Zn Zn Ge Ge As As As As Zn Zn Ge Ge As As As As Zn Zn Ge Ge As As As As Zn Zn Ge Ge As As As As Zn Zn Ge Ge As As As As Zn Ge Zn Ge As As As As Zn Zn Ge Ge As As As As Zn Zn Ge Ge As As As As Zn Zn Ge Ge As As As As Zn Zn Ge Ge As As As As Zn Zn Ge Ge As As As As Zn Zn Ge Ge As As As As Zn Zn Ge Ge As As As As Zn Ge Si Si Zr Si Si Zr Si Si Zr Si Si Zr Si Si Zr Si Si Zr Si Si Zr Si Si Zr Si Si Zr Si Si Zr Si Si Zr Si Si Zr Si Si Zr Si Si Zr Si Si Zr Si Si Zr Si Si Zr Si Si Zr Si Si Zr Si Si Zr Si Si Zr Si Si Zr Si Si Zr Si Si Zr Si Si Zr Si Si Zr Si Si Zr Si Si Zr Si Si Zr Si Si Zr Si Si Zr Si Si Zr Si Si Zr Si Si Zr Si Si Zr Si Si Zr", "substrate_atoms": 128, "positions_from_the_learned_potential_A": [[-5.65, 0.01, 8.47], [-0.44, 6.12, 6.96], [-0.81, 4.76, 8.88], [-3.95, 1.56, 8.61], [-4.68, 6.55, 8.92], [-1.65, 9.55, 8.76], [-2.74, 5.55, 10.23], [-5.5, 2.69, 10.14], [-2.9, 0.02, 10.18], [-5.73, 8.37, 10.26], [-4.25, 9.75, 11.65], [-1.45, 6.99, 11.71], [-1.41, 1.41, 11.6], [-4.21, 4.17, 11.64], [-5.66, 0.0, 13.05], [-2.83, 8.37, 13.05], [-5.66, 5.58, 13.05], [-2.83, 2.79, 13.05], [-1.41, 4.19, 14.46], [-4.24, 1.4, 14.47], [-4.24, 6.98, 14.47], [-1.41, 9.77, 14.47], [-2.83, 5.58, 15.88], [-0.0, 2.79, 15.88], [-2.83, 0.0, 15.88], [-5.66, 8.37, 15.88], [-4.24, 9.77, 17.29], [-1.41, 6.98, 17.3], [-1.42, 1.4, 17.3], [-4.24, 4.19, 17.3], [-5.66, 0.0, 18.71], [-2.83, 8.37, 18.71], [-0.0, 5.58, 18.71], [-2.83, 2.79, 18.71], [-1.41, 4.19, 20.12], [-4.24, 1.4, 20.12], [-4.24, 6.98, 20.12], [-1.41, 9.77, 20.13], [-2.83, 5.58, 21.54], [-5.66, 2.79, 21.54], [-2.83, 0.0, 21.54], [-5.66, 8.37, 21.54], [-4.24, 9.77, 22.95], [-1.41, 6.98, 22.95], [-1.42, 1.4, 22.95], [-4.24, 4.19, 22.95], [-5.65, 0.02, 24.29], [-2.82, 8.37, 24.33], [-5.67, 5.56, 24.41], [-2.82, 2.81, 24.36], [-1.45, 4.24, 25.8], [-4.28, 1.39, 25.71], [-4.26, 7.04, 25.77], [-1.34, 9.65, 25.77], [-2.91, 5.65, 27.24], [-5.7, 2.64, 27.23], [-2.84, 11.1, 26.98], [-5.82, 8.48, 26.99], [-4.4, 9.9, 28.5], [-1.15, 6.69, 28.69], [-1.46, 1.26, 28.41], [-4.57, 4.36, 28.49], [-2.58, 8.57, 29.17], [-2.56, 3.23, 29.28], [-11.3, 0.01, 8.47], [-6.1, 6.12, 6.96], [-6.47, 4.76, 8.88], [-9.6, 1.56, 8.61], [-10.33, 6.55, 8.92], [-7.3, 9.55, 8.76], [-8.4, 5.55, 10.23], [-11.15, 2.69, 10.14], [-8.55, 0.02, 10.18], [-0.08, 8.37, 10.26], [-9.91, 9.75, 11.65], [-7.11, 6.99, 11.71], [-7.07, 1.41, 11.6], [-9.87, 4.17, 11.64], [0.0, 0.0, 13.05], [-8.48, 8.37, 13.05], [0.0, 5.58, 13.05], [-8.48, 2.79, 13.05], [-7.07, 4.19, 14.46], [-9.89, 1.4, 14.47], [-9.9, 6.98, 14.47], [-7.07, 9.77, 14.47], [-8.48, 5.58, 15.88], [-5.66, 2.79, 15.88], [-8.48, 0.0, 15.88], [0.0, 8.37, 15.88], [-9.9, 9.77, 17.29], [-7.07, 6.98, 17.3], [-7.07, 1.4, 17.3], [-9.9, 4.19, 17.3], [0.0, 0.0, 18.71], [-8.48, 8.37, 18.71], [-5.66, 5.58, 18.71], [-8.48, 2.79, 18.71], [-7.07, 4.19, 20.12], [-9.89, 1.4, 20.12], [-9.9, 6.98, 20.12], [-7.07, 9.77, 20.13], [-8.48, 5.58, 21.54], [-11.31, 2.79, 21.54], [-8.48, 0.0, 21.54], [0.0, 8.37, 21.54], [-9.9, 9.77, 22.95], [-7.07, 6.98, 22.95], [-7.07, 1.4, 22.95], [-9.9, 4.19, 22.95], [-11.3, 0.0, 24.39], [-8.51, 8.34, 24.32], [-11.28, 5.6, 24.4], [-8.49, 2.8, 24.39], [-7.1, 4.16, 25.89], [-9.85, 1.37, 25.8], [-9.8, 6.97, 25.83], [-7.17, 9.85, 25.6], [-8.4, 5.67, 27.42], [-11.27, 2.8, 27.09], [-8.59, 10.96, 27.27], [-11.2, 8.32, 27.32], [-10.17, 9.68, 29.26], [-6.83, 7.25, 28.86], [-7.04, 1.13, 28.76], [-10.18, 4.45, 28.77], [-6.91, 9.86, 29.37], [-10.03, 2.19, 29.58], [-10.26, 0.57, 43.44], [-0.84, 2.42, 43.43], [-10.27, 2.43, 41.29], [-0.84, 0.57, 40.58], [-8.38, 2.43, 39.03], [-10.26, 0.57, 38.26], [-8.38, 0.57, 36.14], [-10.26, 2.43, 36.14], [-0.87, 2.43, 34.02], [-10.28, 0.56, 33.39], [-10.31, 2.44, 31.95], [-8.4, 0.6, 31.1], [-6.49, 0.57, 43.44], [-8.38, 2.42, 43.43], [-6.5, 2.43, 41.29], [-8.38, 0.57, 40.58], [-4.61, 2.43, 39.03], [-6.49, 0.57, 38.26], [-4.61, 0.57, 36.14], [-6.49, 2.43, 36.14], [-8.37, 2.44, 34.05], [-6.46, 0.6, 33.21], [-6.5, 2.45, 31.66], [-4.71, 0.52, 30.82], [-2.72, 0.57, 43.44], [-4.61, 2.42, 43.43], [-2.73, 2.43, 41.29], [-4.61, 0.57, 40.58], [-0.84, 2.43, 39.03], [-2.72, 0.57, 38.26], [-0.84, 0.57, 36.14], [-2.72, 2.43, 36.14], [-4.57, 2.41, 34.0], [-2.74, 0.52, 33.09], [-2.71, 2.41, 31.67], [-0.7, 0.5, 30.92], [-10.26, 4.29, 43.44], [-0.84, 6.14, 43.43], [-10.27, 6.15, 41.29], [-0.84, 4.29, 40.58], [-8.38, 6.15, 39.03], [-10.26, 4.29, 38.26], [-8.38, 4.29, 36.14], [-10.26, 6.15, 36.14], [-0.86, 6.16, 34.03], [-10.27, 4.34, 33.3], [-10.19, 6.19, 31.75], [-8.49, 4.24, 31.04], [-6.49, 4.29, 43.44], [-8.38, 6.14, 43.43], [-6.5, 6.15, 41.29], [-8.38, 4.29, 40.58], [-4.61, 6.15, 39.03], [-6.49, 4.29, 38.26], [-4.61, 4.29, 36.14], [-6.49, 6.15, 36.14], [-8.36, 6.16, 34.05], [-6.5, 4.28, 33.27], [-6.57, 6.1, 31.68], [-4.62, 4.29, 31.13], [-2.72, 4.29, 43.44], [-4.61, 6.14, 43.43], [-2.73, 6.15, 41.29], [-4.61, 4.29, 40.58], [-0.84, 6.15, 39.03], [-2.72, 4.29, 38.26], [-0.84, 4.29, 36.14], [-2.72, 6.15, 36.14], [-4.61, 6.16, 34.02], [-2.7, 4.31, 33.19], [-2.76, 6.17, 31.62], [-0.72, 4.39, 30.94], [-10.26, 8.01, 43.44], [-0.84, 9.87, 43.43], [-10.27, 9.87, 41.29], [-0.84, 8.01, 40.58], [-8.38, 9.87, 39.03], [-10.26, 8.01, 38.26], [-8.38, 8.02, 36.14], [-10.26, 9.87, 36.14], [-0.89, 9.87, 34.02], [-10.24, 8.01, 33.34], [-10.25, 9.89, 31.89], [-8.43, 8.1, 31.01], [-6.49, 8.01, 43.44], [-8.38, 9.87, 43.43], [-6.5, 9.87, 41.29], [-8.38, 8.01, 40.58], [-4.61, 9.87, 39.03], [-6.49, 8.01, 38.26], [-4.61, 8.02, 36.14], [-6.49, 9.87, 36.14], [-8.34, 9.87, 34.04], [-6.49, 7.98, 33.2], [-6.5, 9.88, 31.78], [-4.77, 7.97, 30.93], [-2.72, 8.01, 43.44], [-4.61, 9.87, 43.43], [-2.73, 9.87, 41.29], [-4.61, 8.01, 40.58], [-0.84, 9.87, 39.03], [-2.72, 8.01, 38.26], [-0.84, 8.02, 36.14], [-2.72, 9.87, 36.14], [-4.61, 9.87, 34.01], [-2.77, 8.03, 33.15], [-2.74, 9.84, 31.49], [-0.76, 7.98, 31.12]], "relaxed_positions_A": [[-5.65, 0.01, 8.47], [-0.44, 6.12, 6.96], [-0.81, 4.76, 8.88], [-3.95, 1.56, 8.61], [-4.68, 6.55, 8.92], [-1.65, 9.55, 8.76], [-2.74, 5.55, 10.23], [-5.5, 2.69, 10.14], [-2.9, 0.02, 10.18], [-5.73, 8.37, 10.26], [-4.25, 9.75, 11.65], [-1.45, 6.99, 11.71], [-1.41, 1.41, 11.6], [-4.21, 4.17, 11.64], [-5.66, 0.0, 13.05], [-2.83, 8.37, 13.05], [-5.66, 5.58, 13.05], [-2.83, 2.79, 13.05], [-1.41, 4.19, 14.46], [-4.24, 1.4, 14.47], [-4.24, 6.98, 14.47], [-1.41, 9.77, 14.47], [-2.83, 5.58, 15.88], [0.0, 2.79, 15.88], [-2.83, 0.0, 15.88], [-5.66, 8.37, 15.88], [-4.24, 9.77, 17.29], [-1.41, 6.98, 17.3], [-1.42, 1.4, 17.3], [-4.24, 4.19, 17.3], [-5.66, 0.0, 18.71], [-2.83, 8.37, 18.71], [0.0, 5.58, 18.71], [-2.83, 2.79, 18.71], [-1.41, 4.19, 20.12], [-4.24, 1.4, 20.12], [-4.24, 6.98, 20.12], [-1.41, 9.77, 20.13], [-2.83, 5.58, 21.54], [-5.66, 2.79, 21.54], [-2.83, 0.0, 21.54], [-5.66, 8.37, 21.54], [-4.24, 9.77, 22.95], [-1.41, 6.98, 22.95], [-1.42, 1.4, 22.95], [-4.24, 4.19, 22.95], [-5.53, 0.11, 24.28], [-2.83, 8.38, 24.36], [-5.66, 5.59, 24.41], [-2.8, 2.81, 24.39], [-1.39, 4.2, 25.84], [-4.18, 1.38, 25.82], [-4.28, 7.06, 25.83], [-1.32, 9.63, 25.81], [-2.81, 5.7, 27.25], [-5.62, 2.8, 27.19], [-2.75, 11.06, 27.17], [-5.84, 8.54, 27.08], [-4.51, 9.95, 28.63], [-1.05, 6.72, 28.73], [-1.43, 1.35, 28.58], [-4.61, 4.57, 28.49], [-2.88, 8.19, 29.04], [-2.74, 3.25, 29.34], [-11.3, 0.01, 8.47], [-6.1, 6.12, 6.96], [-6.47, 4.76, 8.88], [-9.6, 1.56, 8.61], [-10.33, 6.55, 8.92], [-7.3, 9.55, 8.76], [-8.4, 5.55, 10.23], [-11.15, 2.69, 10.14], [-8.55, 0.02, 10.18], [-0.08, 8.37, 10.26], [-9.91, 9.75, 11.65], [-7.11, 6.99, 11.71], [-7.07, 1.41, 11.6], [-9.87, 4.17, 11.64], [0.0, 0.0, 13.05], [-8.48, 8.37, 13.05], [0.0, 5.58, 13.05], [-8.48, 2.79, 13.05], [-7.07, 4.19, 14.46], [-9.89, 1.4, 14.47], [-9.9, 6.98, 14.47], [-7.07, 9.77, 14.47], [-8.48, 5.58, 15.88], [-5.66, 2.79, 15.88], [-8.48, 0.0, 15.88], [0.0, 8.37, 15.88], [-9.9, 9.77, 17.29], [-7.07, 6.98, 17.3], [-7.07, 1.4, 17.3], [-9.9, 4.19, 17.3], [0.0, 0.0, 18.71], [-8.48, 8.37, 18.71], [-5.66, 5.58, 18.71], [-8.48, 2.79, 18.71], [-7.07, 4.19, 20.12], [-9.89, 1.4, 20.12], [-9.9, 6.98, 20.12], [-7.07, 9.77, 20.13], [-8.48, 5.58, 21.54], [-11.31, 2.79, 21.54], [-8.48, 0.0, 21.54], [0.0, 8.37, 21.54], [-9.9, 9.77, 22.95], [-7.07, 6.98, 22.95], [-7.07, 1.4, 22.95], [-9.9, 4.19, 22.95], [-11.3, 0.0, 24.4], [-8.49, 8.35, 24.32], [-11.31, 5.55, 24.34], [-8.49, 2.79, 24.38], [-7.1, 4.18, 25.83], [-9.78, 1.33, 25.84], [-9.85, 6.88, 25.69], [-7.0, 9.85, 25.47], [-8.49, 5.63, 27.31], [-11.19, 2.77, 27.21], [-8.24, 11.05, 27.14], [-11.11, 8.26, 27.2], [-10.62, 9.92, 29.83], [-7.24, 7.36, 28.75], [-6.86, 1.25, 28.7], [-10.14, 4.45, 28.82], [-9.01, 9.06, 28.22], [-9.09, 2.31, 29.21], [-10.48, 0.61, 43.55], [-1.06, 2.46, 43.55], [-10.49, 2.46, 41.4], [-1.06, 0.6, 40.69], [-8.6, 2.47, 39.14], [-10.48, 0.61, 38.37], [-8.6, 0.61, 36.25], [-10.48, 2.47, 36.25], [-1.08, 2.48, 34.15], [-10.5, 0.66, 33.5], [-10.52, 2.46, 31.86], [-8.69, 0.61, 31.15], [-6.71, 0.61, 43.55], [-8.6, 2.46, 43.55], [-6.72, 2.46, 41.4], [-8.6, 0.6, 40.69], [-4.83, 2.47, 39.14], [-6.71, 0.61, 38.37], [-4.83, 0.61, 36.25], [-6.71, 2.47, 36.25], [-8.58, 2.48, 34.14], [-6.69, 0.63, 33.25], [-6.7, 2.5, 31.72], [-4.92, 0.57, 30.92], [-2.94, 0.61, 43.55], [-4.83, 2.46, 43.55], [-2.95, 2.46, 41.4], [-4.83, 0.6, 40.69], [-1.06, 2.47, 39.14], [-2.94, 0.61, 38.37], [-1.06, 0.61, 36.25], [-2.94, 2.47, 36.25], [-4.81, 2.46, 34.14], [-2.97, 0.6, 33.31], [-2.95, 2.46, 31.77], [-1.01, 0.57, 31.2], [-10.48, 4.33, 43.55], [-1.06, 6.18, 43.55], [-10.49, 6.19, 41.4], [-1.06, 4.33, 40.69], [-8.6, 6.19, 39.14], [-10.48, 4.33, 38.37], [-8.6, 4.33, 36.25], [-10.48, 6.19, 36.25], [-1.08, 6.18, 34.14], [-10.49, 4.34, 33.37], [-10.41, 6.26, 31.86], [-8.65, 4.33, 31.18], [-6.71, 4.33, 43.55], [-8.6, 6.18, 43.55], [-6.72, 6.19, 41.4], [-8.6, 4.33, 40.69], [-4.83, 6.19, 39.14], [-6.71, 4.33, 38.37], [-4.83, 4.33, 36.25], [-6.71, 6.19, 36.25], [-8.57, 6.18, 34.15], [-6.68, 4.34, 33.34], [-6.73, 6.16, 31.68], [-4.8, 4.32, 31.14], [-2.94, 4.33, 43.55], [-4.83, 6.18, 43.55], [-2.95, 6.19, 41.4], [-4.83, 4.33, 40.69], [-1.06, 6.19, 39.14], [-2.94, 4.33, 38.37], [-1.06, 4.33, 36.25], [-2.94, 6.19, 36.25], [-4.81, 6.19, 34.14], [-2.94, 4.33, 33.28], [-2.98, 6.21, 31.71], [-0.95, 4.44, 31.06], [-10.48, 8.05, 43.55], [-1.06, 9.9, 43.55], [-10.49, 9.91, 41.4], [-1.06, 8.05, 40.69], [-8.6, 9.91, 39.14], [-10.48, 8.05, 38.37], [-8.6, 8.05, 36.25], [-10.48, 9.91, 36.25], [-1.09, 9.9, 34.18], [-10.48, 8.02, 33.52], [-10.47, 9.91, 32.16], [-8.65, 8.12, 31.13], [-6.71, 8.05, 43.55], [-8.6, 9.9, 43.55], [-6.72, 9.91, 41.4], [-8.6, 8.05, 40.69], [-4.83, 9.91, 39.14], [-6.71, 8.05, 38.37], [-4.83, 8.05, 36.25], [-6.71, 9.91, 36.25], [-8.57, 9.93, 34.16], [-6.72, 8.03, 33.26], [-6.74, 9.92, 31.72], [-4.87, 8.08, 31.06], [-2.94, 8.05, 43.55], [-4.83, 9.9, 43.55], [-2.95, 9.91, 41.4], [-4.83, 8.05, 40.69], [-1.06, 9.91, 39.14], [-2.94, 8.05, 38.37], [-1.06, 8.05, 36.25], [-2.94, 9.91, 36.25], [-4.84, 9.92, 34.11], [-2.96, 8.05, 33.29], [-2.96, 9.91, 31.72], [-1.0, 8.06, 31.22]], "largest_force_eV_per_A": 0.067}, "notes_on_the_results": {"warnings": ["ZnGeAs₂'s bare levels, and so the dipole, are those of its partly filled plane, and may be far from a real surface's. So may the line-up, where the crystals hardly bond.", "The joined cell has rearranged, moving an atom of Zn in ZnGeAs₂ by 2.0 Å, and another search could end elsewhere.", "Alone, the slab of ZrSi₂ has rearranged, moving an atom of Si by 1.2 Å. Its bare levels are that slab's, and the work is measured against it.", "The joined cell is the search's own, and wasn't started again from the lower bare film, so it may not be the lowest. A lower one would have a higher work, and could have another line-up and dipole.", "The comparison with measurements had each search's own bare slabs and joined cell, so it doesn't test a work that is found this way."], "why_null": "Values of other_endings that aren't known to be sound are left out."}, "run_times": ["structure search with the learned potential PET-MAD and D3 (236 atoms): 706 s on 16 vCPUs (AMD EPYC).", "r²SCAN+rVV10 potentials and edges of a bulk crystal in our DFT code (8 atoms): 7 s on 16 vCPUs (Intel Xeon).", "HSE06 band edges of a bulk crystal in our DFT code (8 atoms): 28 s on 16 vCPUs (Intel Xeon).", "r²SCAN+rVV10 relaxation of a slab in our DFT code, 8 runs (108 to 236 atoms): 39 to 3,990 s each on 16 vCPUs (AMD EPYC, Intel Xeon).", "r²SCAN+rVV10 single point of a slab in our DFT code, 4 runs (128 to 236 atoms): 202 to 1,382 s each on 60 vCPUs (AMD EPYC, Intel Xeon).", "r²SCAN+rVV10 single point of a slab in our DFT code, 3 runs (108 to 128 atoms): 99 to 407 s each on 16 vCPUs (AMD EPYC, Intel Xeon).", "r²SCAN+rVV10 relaxation of the film that starts from the table's slab in our DFT code (108 atoms): 163 s on 16 vCPUs (Intel Xeon).", "r²SCAN+rVV10 single point of the film that starts from the table's slab in our DFT code (108 atoms): 215 s on 16 vCPUs (Intel Xeon).", "HSE06 band edges of ZnGeAs₂, at listed points and over the zone, in our DFT code (8 atoms): 15 s on 16 vCPUs (Intel Xeon)."]}